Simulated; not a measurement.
{"formula": "Rb6CuSi2O8", "space_group": "P-1", "property": "effective masses", "method": {"name": "r²SCAN without spin–orbit coupling or phonons, as the bare bands' conductivity masses, averaged over each edge's carriers at 300 K", "program": "The DFT code and BoltzTraP2 26.3.1"}, "notes": ["A carrier's mass is the harmonic mean over directions.", "The distance to the next band is the least at one k-point, among the states within 0.1 eV of the edge.", "The moments are held in their order, which a real crystal may have lost at 300 K. Another order, even of nearly the same energy, can halve or double a heavy mass.", "Values are capped at 50 mₑ. A heavier mass is only rough, and the interpolation's noise can make it far too light.", "The remaining notes are on the crystal's structure and ground state.", "r²SCAN can choose the wrong magnetic order, or give one to a crystal that really has none."], "caution": "Some of these results are doubtful; see the notes after them.", "structure": {"cell": {"a": 6.458, "b": 6.906, "c": 7.756, "alpha": 84.72, "beta": 87.31, "gamma": 69.81}, "sites": [["Rb", "2i", 0.2002, 0.1979, 0.5214], ["Rb", "2i", 0.2756, 0.3071, 0.0481], ["Rb", "2i", 0.3443, 0.6691, 0.3349], ["Cu", "1a", 0, 0, 0], ["Si", "2i", 0.2168, 0.7478, 0.7717], ["O", "2i", 0.01, 0.0415, 0.2461], ["O", "2i", 0.171, 0.547, 0.7116], ["O", "2i", 0.2439, 0.7364, 0.9861], ["O", "2i", 0.4277, 0.7826, 0.6691]], "relaxed_in": "r²SCAN", "starting_structure": "a guess, made by putting other elements into another crystal's structure, and relaxing or resizing it with learned potentials"}, "values": {"electron_mass_mₑ": "over 50", "electron_masses_by_direction_mₑ": {"at 15° from [1−10]": "over 50", "at 13° from c": "over 50", "at 9° from [110]": "over 50"}, "electron_density_of_states_mass_mₑ": 21, "effective_density_of_conduction_states_at_300_K_per_cm3": 2.3e+21, "distance_to_the_next_conduction_band_of_its_spin_eV": 1.15, "hole_mass_mₑ": "over 50", "hole_masses_by_direction_mₑ": {"at 13° from the normal to the ac plane": "over 50", "at 11° from a": "over 50", "at 5° from the normal to the ab plane": "over 50"}, "hole_density_of_states_mass_mₑ": 22, "effective_density_of_valence_states_at_300_K_per_cm3": 2.5e+21, "distance_to_the_next_valence_band_of_its_spin_eV": 0.75}, "ground_state": {"method": "r²SCAN", "program": "dft", "energy_above_hull_meV_per_atom": 0, "magnetic_order": "antiferromagnetic"}, "notes_on_the_results": {"notes": ["Electrons: 380 mₑ at 15° from [1−10], 420 at 13° from c and 4700 at 9° from [110], with a harmonic mean of 580. Their density-of-states mass, with all bands and valleys, is 20.6 mₑ. At the edge's own wavevector, the next band of its spin lies 1.91 eV higher. Among the states within 0.1 eV of the edge, that vertical distance falls to about 1.15 eV.", "Holes: 510 mₑ at 13° from the normal to the ac plane, 2100 at 11° from a and 3100 at 5° from the normal to the ab plane, with a harmonic mean of 1100. Their density-of-states mass, with all bands and valleys, is 21.7 mₑ. At the edge's own wavevector, the next band of its spin lies 0.82 eV lower. Among the states within 0.1 eV of the edge, that vertical distance falls to about 0.75 eV.", "The gap of these bands, 1.68 eV, is well under HSE06's, 3.76, but HSE06 can overstate the gaps of such compounds, so either may be the nearer.", "The magnetic cell is twice as large as the crystal's primitive cell. That folds the bands, so the next band can be the same one, brought from another wavevector.", "The remaining notes are on the crystal's structure and ground state.", "Without a U, the gap in r²SCAN of a compound with moments on an open d shell can be several times too narrow."], "on_the_method": {"known_error": "We have no test on magnets or on bands as narrow as its electrons' and holes', whose masses depend strongly on the functional, and whose real carriers often hop as small polarons."}}, "run_times": {"this_property": ["r²SCAN single point with band energies, 4 runs (34 atoms, 72 k-points, spin-polarised): from 47 s (bands at 40 k-points) to 4.4 min (bands at 320 k-points) on 16 vCPUs, summing to 7.6 min.", "BoltzTraP2, band interpolation and Boltzmann transport (34 atoms, 4 bands, 50 irreducible k-points): 2 s on 4 vCPUs (Intel Xeon).", "Together these used 2.0 vCPU-hours."]}}